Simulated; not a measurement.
{"formula": "NbAl10", "space_group": "Fd-3m", "property": "orbital make-up of the electronic states", "method": {"name": "r²SCAN, with Löwdin's projections of the states", "program": "our DFT code", "known_error": "In our tests on 61 crystals, our DFT code and VASP agreed within 0.05 eV on a centre and 1 point on a share nine times in ten, but another choice of orbitals often changes a share by 10 to 60% of itself, and typically moves a centre by 0.1 eV, or by 0.3 for an early metal's d and 0.7 for a metal's p."}, "notes": ["Our DFT code projects the states on free atoms' orbitals, made orthogonal by Löwdin's method, and our own script averages over energy, so counts and shares are approximate.", "A shell's centre is the mean energy of the middle 80% of its filled states, over all its element's atoms, and its marks are the means around their 10% and 90% points. Its count includes its share of the bonds, so a formally empty shell has one too.", "Energies are from the Fermi level, and states are counted down to −17 eV. A shell may have gaps between its marks, so its centre is a mean and needn't be a level. Weight in a distant band can pull a mark far out, and the centre too.", "Densities of states are of both spins, and are converged to about 5%, except beside narrow peaks and in dips. Those at the Fermi level are averaged over about 0.1 eV, so beside a steep edge they take in its tail.", "The rest of the states lies in shells that aren't named, such as most elements' outer s, or in no orbital, as between the atoms. Most metals' empty p shells aren't projected on, so their neighbours' counts and shares take in part of that weight."], "structure": {"origin_choice": 2, "cell": {"a": 14.601}, "sites": [["Nb", "16c", 0, 0, 0], ["Al", "16d", 0.5, 0.5, 0.5], ["Al", "48f", 0.2671, 0.125, 0.125], ["Al", "96g", 0.0606, 0.0606, 0.8209]], "relaxed_in": "r²SCAN", "starting_structure": "a guess, made by putting other elements into another crystal's structure, and relaxing or resizing it with learned potentials"}, "values": {"filled_shells": {"Nb 4d": {"electrons_per_atom": 5.0, "centre_eV": -2.69, "lower_mark_eV": -5.5, "upper_mark_eV": -1.0}, "Al 3p": {"electrons_per_atom": 2.0, "centre_eV": -3.94, "lower_mark_eV": -8.2, "upper_mark_eV": -1.0}}, "states_at_the_fermi_level_per_eV_per_atom": 0.42, "mean_states_per_eV_per_atom_in_ranges_from_the_fermi_level": {"−1.5 to 0 eV": 0.3, "−0.3 to 0 eV": 0.32, "0 to 0.3 eV": 0.28, "0 to 1.5 eV": 0.38}, "shares_at_the_fermi_level_percent": {"Al 3p": 59, "Nb 4d": 14, "the rest": 26}, "states_at_the_fermi_level_per_eV_per_atom_of_its_element": {"Nb 4d": 0.65, "Al 3p": 0.27}}, "ground_state": {"method": "r²SCAN", "program": "our DFT code", "energy_above_hull_meV_per_atom": 74, "magnetic_order": "none"}, "notes_on_the_results": {"notes": ["Within 1.5 eV of the Fermi level the density of states, per eV and atom and averaged over about 0.1 eV, is highest (0.59) at +1.25 eV. Within 1.5 eV of the Fermi level it is lowest (0.17) at −0.35 eV."]}, "run_times": {"this_property": ["Our DFT code, r²SCAN single point with density of states (44 atoms, 5×5×5 k-mesh, 8×8×8 k-mesh for the density of states): 31 s on 16 vCPUs (AMD EPYC)."]}}